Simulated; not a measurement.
{"property": "ideal compressive strength", "host": "TiAl", "host_structure": "L1₀", "load": "compression along [1 1 0]", "series": ["Ideal strengths of L1₀ TiAl", "The ideal strength of L1₀ crystals in compression along [1 1 0]"], "definition": "The crystal is shortened along [1 1 0], which is z, with its atoms and the other five stresses relaxed. The stress and strain along z count as positive in compression. The x axis is along [0 0 1]. The ideal strength is the first peak of the true stress against the engineering strain, along a path that keeps the cell's periodicity and the symmetry that the load leaves. It is an upper bound for a crystal with no defects, and real ones usually fail far below it.", "method": "r²SCAN, PBEsol and RPBE each relaxed the crystal and followed its own path, in VASP 6.6.1 (a patched build), in a cell of 2 atoms with 4,500 k-points and Methfessel–Paxton smearing of 0.2 eV. All values are from plane waves to 600 eV and the PAW datasets Ti_sv_GW and Al. Stresses were corrected for the basis's Pulay stress. An optimiser of ours relaxed whatever the load's symmetry leaves free, until what was left should change the stress by about 1% or 0.02 GPa, though a point, even the peak, can be some 6% high where the crystal is about to give way. A fall of under 2% or 0.12 GPa isn't counted as a peak. The peak is the highest calculated point, so its strain can be off by half a step, and its stress can be about 2% low. The runs had no spin, and at the highest stress a start from parallel moments found no lower state. r²SCAN's path was tested near its highest stress, and further back if it was unstable there. The test took the phonons by finite displacements (Phonopy), at the 16 wavevectors of a supercell of 32 atoms with 128 k-points, and long waves in every direction from the elastic constants under that stress. It misses instabilities at other wavevectors, and may miss any that has healed by that strain. Wavevectors are in the conventional cell's reciprocal vectors. There is no spin–orbit coupling, zero-point motion or temperature.", "known_errors": "Values of this sort haven't been checked against measurements. In a sample of cases, a finer k-mesh with less smearing moved most peaks by under 1%, but several metals' by up to 7%. Where a curve pauses, the mesh can also decide whether that pause counts as the first peak, and so change the value severalfold. Single points in a second code, our DFT code, on the same structures gave most peak stresses within 2%, and all over 1 GPa within 6%. A metal's first slope is less certain than its peak. ", "peak_stress_GPa": {"r2SCAN": null, "PBEsol": null, "RPBE": null}, "agreement": "Fewer than two methods gave a value.", "strain_at_the_peak_percent": {"r2SCAN": null, "PBEsol": null, "RPBE": null}, "how_the_path_ends": {"r2SCAN": "The stress hadn't clearly fallen at a strain of 30.0%, where the path was ended. Its highest was 170.2 GPa.", "PBEsol": "The stress hadn't clearly fallen at a strain of 30.0%, where the path was ended. Its highest was 173.0 GPa.", "RPBE": "The stress hadn't clearly fallen at a strain of 30.0%, where the path was ended. Its highest was 157.7 GPa."}, "earlier_instability": "In r²SCAN the path becomes unstable at about 4.9% strain and 9.93 GPa, which is 6% of its highest stress, by a soft phonon at q = (1, 0, 0.5). Beyond that the crystal would leave this path. It may fail there, or turn into a less symmetric form that carries more, which wasn't followed. If held to the path, it is stable again at a strain of 12.0%.", "unstrained_crystal": {"space_group": "P4/mmm (123)", "conventional_cell_to_which_the_indices_refer": {"r2SCAN": {"a_ang": 3.975, "c_ang": 4.062}, "PBEsol": {"a_ang": 3.955, "c_ang": 4.04}, "RPBE": {"a_ang": 4.024, "c_ang": 4.104}}, "modulus_under_this_load_from_the_elastic_constants_r2SCAN_GPa": 169, "the_same_from_a_parabola_through_the_path's_first_three_points_r2SCAN_GPa": 168, "structure_r2SCAN": {"cell_ang": [[0.0, 2.811, 0.0], [0.0, 0.0, 2.811], [4.062, 0.0, 0.0]], "atoms_ang": ["Ti 0.000 0.000 0.000", "Al 2.031 1.405 1.405"]}}, "path_r2SCAN": {"columns": ["strain_percent", "stress_GPa", "energy_meV_per_atom", "volume_change_percent", "strain_along_x_percent", "strain_along_y_percent", "the_Ti–Ti_bond_that_stretches_most_ang"], "rows": ["0.0 | 0.0 | 0.0 | 0.0 | 0.0 | 0.0 | 2.811", "0.8 | 1.39 | 0.5 | -0.4 | 0.3 | 0.1 | 2.814", "2.0 | 3.64 | 3.6 | -0.9 | 0.8 | 0.3 | 2.819", "4.0 | 7.86 | 15.2 | -2.0 | 1.6 | 0.5 | 2.826", "6.0 | 12.7 | 36.2 | -3.0 | 2.4 | 0.8 | 2.832", "8.0 | 18.0 | 68.0 | -4.1 | 3.2 | 0.9 | 2.837", "10.0 | 23.8 | 111.7 | -5.2 | 4.2 | 1.1 | 2.842", "12.0 | 29.7 | 168.4 | -6.3 | 5.4 | 1.1 | 2.841", "14.0 | 36.4 | 238.9 | -7.3 | 6.6 | 1.1 | 2.842", "16.0 | 45.2 | 327.1 | -8.5 | 7.6 | 1.3 | 2.847", "18.0 | 56.5 | 438.1 | -10.2 | 7.8 | 1.6 | 2.856", "20.0 | 68.0 | 574.6 | -11.4 | 8.9 | 1.7 | 2.858", "22.0 | 82.1 | 741.7 | -12.6 | 9.9 | 2.0 | 2.868", "24.0 | 97.9 | 944.4 | -14.1 | 10.2 | 2.5 | 2.882", "26.0 | 114.9 | 1186.1 | -15.2 | 10.4 | 3.8 | 2.918", "28.0 | 138.6 | 1477.7 | -16.3 | 11.2 | 4.5 | 2.937", "30.0 | 170.2 | 1837.6 | -18.2 | 11.8 | 4.6 | 2.94"]}, "tests_of_stability_r2SCAN": {"columns": ["strain_percent", "lowest_phonon", "stiffness_of_the_softest_long_wave_GPa"], "rows": ["4.0 | 1.60 THz at q = (1, 0, 0.5) | 29.0", "6.0 | 1.84i THz at q = (1, 0, 0.5) | 16.3", "8.0 | 3.04i THz at q = (1, 0, 0.5) | 6.7", "12.0 | 0.62 THz at q = (1, 0, 0.5) | 0.4", "14.0 | 2.63 THz at q = (1, 0, 0.5) | -5.5", "16.0 | 2.02 THz at q = (0.5, 0.5, 0) | -16.3", "18.0 | 2.40i THz at q = (0.5, 0.5, 0) | -27.5", "20.0 | 4.53i THz at q = (0.5, 0.5, 0) | -42.9", "30.0 | 11.79i THz at q = (0.5, 0.5, 0) | -188.2"]}, "path_PBEsol_strain_percent_and_stress_GPa": "0.0 0.0; 0.8 1.27; 2.0 3.32; 4.0 7.23; 6.0 11.8; 8.0 16.8; 10.0 22.2; 12.0 28.0; 14.0 35.3; 16.0 44.7; 18.0 55.7; 20.0 67.3; 22.0 81.0; 24.0 96.7; 26.0 115.3; 28.0 141.6; 30.0 173.0", "path_RPBE_strain_percent_and_stress_GPa": "0.0 0.0; 0.8 1.22; 2.0 3.19; 4.0 6.95; 6.0 11.3; 8.0 16.1; 10.0 21.4; 12.0 26.8; 14.0 33.5; 16.0 41.9; 18.0 52.1; 20.0 63.1; 22.0 75.7; 24.0 90.1; 26.0 106.5; 28.0 128.2; 30.0 157.7", "at_the_highest_stress_r2SCAN": {"space_group": "Pmmm (47)", "stresses_xx_yy_zz_yz_xz_xy_GPa_tension_positive": [0.03, 0.39, -170.2, 0.0, 0.0, 0.0], "bonds_in_the_cell_with_their_lengths_unstrained_and_here_ang": ["1 Ti–Ti: 2.81 to 2.94", "1 Al–Al: 2.81 to 2.94", "8 Ti–Al: 2.84 to 2.88", "1 Ti–Ti: 2.81 to 1.97", "1 Al–Al: 2.81 to 1.97"], "structure": {"cell_ang": [[0.0, 2.94, 0.0], [0.0, 0.0, 1.968], [4.54, 0.0, 0.0]], "atoms_ang": ["Ti 0.000 0.000 0.000", "Al 2.270 1.470 0.984"]}}, "run_times": ["r²SCAN relaxation of the crystal, in VASP (2 atoms): 382 s on 16 vCPUs (AMD EPYC).", "r²SCAN relaxations along the path, in VASP (2 atoms): 746 s on 16 vCPUs (Intel Xeon).", "r²SCAN single point at the peak, and a trial of moments, in VASP (2 atoms): 107 s on 16 vCPUs (Intel Xeon).", "r²SCAN phonons and stiffness of the unstrained crystal, in VASP (32 atoms): 2,165 s on 32 vCPUs (AMD EPYC).", "r²SCAN phonons and stiffness of the strained crystal, in VASP, 9 runs (32 atoms): 2,526 to 5,674 s each on 32 vCPUs (AMD EPYC, Intel Xeon).", "PBEsol relaxation of the crystal, in VASP (2 atoms): 45 s on 16 vCPUs (AMD EPYC).", "PBEsol relaxations along the path, in VASP (2 atoms): 409 s on 16 vCPUs (AMD EPYC).", "RPBE relaxation of the crystal, in VASP (2 atoms): 51 s on 16 vCPUs (AMD EPYC).", "RPBE relaxations along the path, in VASP (2 atoms): 332 s on 16 vCPUs (Intel Xeon)."]}